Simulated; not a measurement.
{"series": "Adsorption of the compounds MCl3 on bare CoSi₂(111), ending in a Si–Co–Si trilayer", "what_changes": "the central atom M", "about": "These values are gathered from the members' own records, and the series may have further members that aren't given here. A pair of members is compared in the methods that have both. The methods disagree on it if two put it in opposite orders, each by more than any stated margin, and it's otherwise too close to tell if one is within that margin. Signs are counted likewise. A percentage is null where the mean size is within the margin. Agreement between methods doesn't show that they're right.", "quantities": [{"quantity": "adsorption energy, in eV", "methods_and_checks": ["Plane-wave PAW DFT, with one adsorbate in a periodic slab's cell. A learned potential proposed the poses, r²SCAN+rVV10 relaxed the best, and the other functionals took its lowest structure, which they relaxed again on metals and left as it was elsewhere, so another form may be lower in them. Each value is for the lowest structure found in which the adsorbate stays whole, counted from the clean slab and the free adsorbate, and is negative for binding. A member that reacted in every start, or in effect in its lowest structure, is missing. Reactions weren't searched for and no barrier was calculated, so a member with no remark on a lower product may be only metastable too. Members can also differ in their cell, as each one's coverage shows, and unlike surfaces in their slab's thickness and in how fully they're ended."], "members": [{"member": "BCl3", "note": "0.9 per nm²; B bonded to the surface's Co at 2.01 Å; the search also met a lower product of a reaction, at -1.33 eV in r²SCAN+rVV10; its class is unchecked against measurements", "r²SCAN+rVV10": -0.66, "rev-vdW-DF2": -0.43}, {"member": "AlCl3", "note": "0.9 per nm²; Al bonded to the surface's Co at 2.36 Å; counted from the monomer, though its vapour can be largely dimers; its class is unchecked against measurements", "r²SCAN+rVV10": -1.81, "rev-vdW-DF2": -1.54, "vdW-DF2": -0.65}, {"member": "PCl3", "note": "0.9 per nm²; P bonded to the surface's Co at 2.09 Å; the search also met a lower product of a reaction, at -3.79 eV in r²SCAN+rVV10; its class is unchecked against measurements", "r²SCAN+rVV10": -1.71, "rev-vdW-DF2": -1.41, "vdW-DF2": -0.63}, {"member": "GaCl3", "note": "0.9 per nm²; Ga bonded to the surface's Co at 2.30 Å, with 2 Ga–Cl bonds much stretched; counted from the monomer, though its vapour can be largely dimers; the search also met a lower product of a reaction, at -2.50 eV in r²SCAN+rVV10; its class is unchecked against measurements; its own record has a doubt", "r²SCAN+rVV10": -2.27, "rev-vdW-DF2": -1.99}, {"member": "InCl3", "note": "0.9 per nm²; In bonded to the surface's Co at 2.51 Å; counted from the monomer, though its vapour can be largely dimers; the search also met a lower product of a reaction, at -2.90 eV in r²SCAN+rVV10; its class is unchecked against measurements", "r²SCAN+rVV10": -2.68, "rev-vdW-DF2": -2.35}], "agreement": {"margin": 0.05, "all methods": {"on_each_member's_sign": {"agree": 5, "disagree": 0}, "on_each_pair's_order": {"agree": 9, "disagree": 0, "too_close_to_tell": 1}}, "rev-vdW-DF2 against r²SCAN+rVV10": {"on_each_member's_sign": {"agree": 5, "disagree": 0}, "on_each_pair's_order": {"agree": 10, "disagree": 0}, "mean_difference": 0.282, "mean_absolute_difference_as_percent_of_the_mean_size": 15.4, "mean_absolute_difference_in_changes_between_members_as_percent_of_their_mean_size": 5.0}, "vdW-DF2 against r²SCAN+rVV10": {"on_each_member's_sign": {"agree": 2, "disagree": 0}, "on_each_pair's_order": {"agree": 0, "disagree": 0, "too_close_to_tell": 1}, "mean_difference": 1.12, "mean_absolute_difference_as_percent_of_the_mean_size": 63.6, "mean_absolute_difference_in_changes_between_members_as_percent_of_their_mean_size": 80.0}}}]}